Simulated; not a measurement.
{"property": "migration barrier, by several methods", "host": "Si", "host_structure": "diamond-cubic", "defect": "interstitial Ru", "charge": 0, "unpaired_electrons": 2, "definition": "The highest point of the lowest path that was found on which the guest can travel without end in at least one direction, counted from the defect's lowest form (a form is a relaxed local minimum), at a fixed charge and spin. As for diffusion in equilibrium, the path needn't pass through that form, though a guest that starts there has to get out of it first. The guest may take a host atom's site while that atom stays beside it (within 3.3 Å for the lowest form, unless the path has a lower one, and about 4.7 Å on the way, or 0.3 Å more in the larger cell). It leaves out the energy to form the defect, and any trapping at others. That path is r²SCAN's, for travel in all three dimensions. A rough first look in r²SCAN tried the charges +2, +1 and 0. This one was taken as the lowest of those over part of the gap. It needn't be the stable one at a given Fermi level.", "in_every_method": "The structures are r²SCAN's, in fixed supercells on the host's r²SCAN lattice, and the other methods' values are at those. A method shares the doubts of those that it builds on. There is no zero-point, thermal or spin–orbit term, and the two functionals have no added dispersion term. The number of unpaired electrons is held.", "check_against_measurements": "The measured barriers were of guests and vacancies, mostly in silicon, all under 2.1 eV, and none of a halogen. RPA+ and CCSD(T) came no nearer than r²SCAN. The search can miss a lower form or path, which no later method would mend, and a measured barrier can include trapping or be along a harder direction.", "methods": [{"method": "r²SCAN", "program": "dft", "how": "Plane-wave PAW DFT, on the host's r²SCAN lattice, with the supercell fixed and all atoms free. Forms were relaxed from many starts and joined by climbing-image elastic bands, in r²SCAN at 420 eV, in 64 sites with 2×2×2 k-points. The search then went on from its low forms and hops in 216 sites with one mean-value k-point. In all it took 89 relaxations and 46 bands in r²SCAN. r²SCAN's barrier is from single points on the deciding structures, at 520 eV with 2×2×2 k-points. Those runs were made earlier, and aren't among the times below.", "known_error": "It missed 20 measured barriers in covalent semiconductors by 0.11 eV on average (at worst 0.75 too low).", "doubts": ["Some of these results are doubtful; see the notes after them."], "barrier_eV": 1.1, "notes_on_the_results": {"doubts": ["By the program's test, r²SCAN's top is a crossing of two electronic states, and not a smooth saddle."]}}, {"method": "HSE06", "program": "dft", "how": "r²SCAN's value, plus the change from r²SCAN to HSE06 in self-consistent single points, in 64 sites at 520 eV with 2×2×2 k-points.", "known_error": "It missed 20 measured barriers in covalent semiconductors by 0.14 eV on average (at worst 0.76 too low).", "barrier_eV": 1.11}, {"method": "RPA+ on r²SCAN's orbitals", "program": "dft", "how": "r²SCAN's value, plus the change from r²SCAN to exact exchange with random-phase correlation and a local short-range correction, evaluated once on r²SCAN's orbitals. That is for the whole cell of 64 sites at 500 eV, without the cores' correlation, at the one k-point (½, ½, 0).", "known_error": "It missed 19 measured barriers in covalent semiconductors by 0.11 eV on average (at worst 0.78 too low). Another k-point moved its change by up to 0.24 eV in a test with a small gap, and by 0.03 or less in four others.", "doubts": ["Some of these results are doubtful; see the notes after them."], "barrier_eV": 1.11, "each_run_with_its_scf": ["10.3 minutes on 32 vCPUs, with 17 GiB", "10.4 minutes on 32 vCPUs, with 17 GiB"], "notes_on_the_results": {"doubts": ["r²SCAN's gap at that k-point is only 0.41 eV in one structure, and the RPA is unsure at small gaps."]}}, {"method": "RPA+ on HSE06's orbitals", "program": "dft", "how": "HSE06's value, plus the change from HSE06 to exact exchange with random-phase correlation and a local short-range correction, evaluated once on HSE06's orbitals. That is for the whole cell of 64 sites at 500 eV, without the cores' correlation, at the one k-point (½, ½, 0).", "known_error": "It missed 20 measured barriers in covalent semiconductors by 0.11 eV on average (at worst 0.77 too low). Other k-points moved its change by up to 0.05 eV in five hops in Si and Ge.", "barrier_eV": 1.12, "each_run_with_its_scf": ["11.5 minutes on 32 vCPUs, with 24 GiB", "10.8 minutes on 32 vCPUs, with 24 GiB"]}, {"method": "CCSD(T) embedded in RPA+", "program": "dft", "how": "The value in RPA+ on HSE06's orbitals, plus the change when coupled cluster with singles, doubles and perturbative triples replaces it for a region around the defect, in the same cell and at the same k-point. It keeps about 8 to 11 virtual natural orbitals for each occupied one, with an MP2 correction for more. The rest of the crystal stays in RPA+.", "known_error": "It missed 20 measured barriers in covalent semiconductors by 0.11 eV on average (at worst 0.73 too low). A larger region or more virtual orbitals moved it by up to 0.03 eV in five simple closed-shell hops.", "why_null": "It wasn't run, since a region of whole shells, with all the nearest neighbours of the atoms that change, would have over about 33 occupied orbitals, the limit that was set for these machines' memory.", "barrier_eV": null}], "structures": {"about": "r²SCAN's places in the smaller cell, in Å, of the atoms near the change, at the minimum and then at the saddle, where like atoms are paired by nearness. The saddle needn't lie beside the minimum, so the arrows needn't show a single hop, and an atom's periodic image may be nearer to the guest than the place that is shown.", "unit_cell_ang": [[5.444, 0.0, 0.0], [0.0, 5.444, 0.0], [0.0, 0.0, 5.444]], "supercell_ang": [[0.0, -10.888, 0.0], [-10.888, 0.0, 0.0], [0.0, 0.0, -10.888]], "atoms": ["Ru 0.00 0.00 0.00 → -0.49 0.48 -0.49", "Si 1.41 1.41 -1.41 → 1.51 1.38 -1.38", "Si -1.41 -1.41 -1.41 → -1.38 -1.51 -1.37", "Si -1.41 1.41 1.41 → -1.38 1.38 1.51", "Si 0.00 0.00 -2.72 → 0.00 0.00 -2.78", "Si 0.00 2.72 0.00 → 0.00 2.78 0.01", "Si -2.72 0.00 0.00 → -2.78 0.00 0.00", "Si 1.41 -1.41 1.41 → 1.32 -1.32 1.32", "Si 2.72 0.00 0.01 → 2.78 -0.01 0.01", "Si 0.00 -2.72 0.00 → 0.00 -2.79 0.01", "Si 0.00 0.00 2.73 → 0.00 -0.01 2.79"]}, "run_times": ["r²SCAN single point, in the DFT code, 2 runs (65 atoms): 24 to 25 s each on 16 vCPUs (AMD EPYC).", "HSE06 single point, in the DFT code, 2 runs (65 atoms): 135 to 194 s each on 16 vCPUs (AMD EPYC).", "RPA+ single point on r²SCAN's orbitals, in the DFT code, 2 runs (65 atoms): 623 to 624 s each on 32 vCPUs (AMD EPYC).", "RPA+ single point on HSE06's orbitals, in the DFT code, 2 runs (65 atoms): 650 to 692 s each on 32 vCPUs (AMD EPYC)."]}